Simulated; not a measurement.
{"material": "perovskite BaTiO₃ with 7 Ca for Ba in 8 formula units, with its cations in a quasi-random order, stress-free", "wanted": "its energy against competing phases", "series": ["perovskite BaTiO₃ with n times 1 Ca for Ba, with its cations in a quasi-random order, stress-free: the share changes", "perovskite ATiO₃ with 7 Ca for A in 8 formula units, with its cations in a quasi-random order, stress-free: A changes"], "method": "Plane-wave PAW DFT in VASP 6.6.1 (a patched build, r10), at 0 K and without spin, in a neutral periodic cell, BaCa₇Ti₈O₂₄. It has a cutoff of 600 eV, mostly the GW potentials, a correction for Pulay stress, and 8 k-points, moved a quarter of a step off Γ. Its cations' order is the one in that cell whose pair correlations are nearest to a random alloy's. The learned potential PET-MAD searched for distortions from 34 shaken starts, and PBEsol relaxed its lowest minimum. Each functional relaxed the atoms and the lattice itself, and went on downhill wherever a vibration at Γ was unstable, alone or with a strain, whose stiffness was taken from the learned potential. So only distortions with this cell's period were tried. Each other phase has its own search and relaxations, in a cell and on a k-mesh of its own. HSE06's energies are for the r²SCAN+rVV10 structures, as PBEsol's on a fine k-mesh plus the hybrid's change from it on a coarse one.", "definitions": "A formula unit is that of the undoped host, BaTiO₃, with its share of any added or missing atoms. Energies have no zero-point or thermal part, and no surfaces. A cell's framework is the bonds of the cations on Ti's sites, up to 1.3 times each one's mean length. The cell counts as its phase while it keeps most of the ideal framework's bonds, gains few others, and keeps roughly its shape, so it may be tilted, distorted, or rebuilt around a dopant. Coordinations are Hoppe's effective ones. Other compounds of these elements, which weren't tried, may lie lower.", "known_errors": ["These energies have no check against measurements for such oxides.", "In four cases, finer k-meshes moved these energies by up to 1.5 meV per formula unit (6% of that difference), and HSE06's by up to 4 meV (1% of that one).", "A doped cell is one arrangement, and not an average over them. So the arrangement, and the cell's shape, can decide the sign of a change, and of a trend with the share.", "The learned potential slightly favours polar forms. Of the first 135 cells that were searched again from another seed, two ended lower, by 1 and 4 meV per formula unit. "], "a_formula_unit_could_split_into": {"perovskite BaTiO₃": 0.125, "perovskite CaTiO₃": 0.875}, "its energy over the compounds into which it could split, in meV per formula unit": {"methods_agree_on_the_sign": "yes"}, "each_phase_in_r²SCAN+rVV10": {"perovskite": {"space_group": "Pm", "a_b_c_A": [3.825, 3.857, 3.872], "volume_per_formula_unit_A3": 57.12, "mean_bond_A_and_coordination": {"Ca": [2.482, 7.7], "Ba": [2.779, 11.8], "Ti": [1.937, 5.5]}, "framework's_bonds": {"ideal": 48, "lost": 0, "new": 0}, "largest_shift_from_an_ideal_site_A": 0.46, "HSE06_gap_eV": 3.99}, "perovskite BaTiO₃": {"space_group": "R3m", "a_b_c_A": [4.005, 4.005, 4.007], "volume_per_formula_unit_A3": 64.27, "mean_bond_A_and_coordination": {"Ba": [2.829, 11.9], "Ti": [1.952, 5.1]}, "framework's_bonds": {"ideal": 24, "lost": 0, "new": 0}, "largest_shift_from_an_ideal_site_A": 0.19, "HSE06_gap_eV": 3.87}, "perovskite CaTiO₃": {"space_group": "Pnma", "a_b_c_A": [3.813, 3.813, 3.802], "volume_per_formula_unit_A3": 55.25, "mean_bond_A_and_coordination": {"Ca": [2.462, 7.7], "Ti": [1.953, 6.0]}, "framework's_bonds": {"ideal": 24, "lost": 0, "new": 0}, "largest_shift_from_an_ideal_site_A": 0.44, "HSE06_gap_eV": 3.97}}, "run_times": ["a search with the learned potential PET-MAD, 3 runs (20 to 40 atoms): 81 to 278 s each on 16 vCPUs (AMD EPYC).", "PBEsol relaxation in VASP, 2 runs (40 atoms): 359 to 420 s each on 32 vCPUs (AMD EPYC, Intel Xeon).", "PBEsol forces on displaced atoms in VASP, 8 runs (40 atoms): 1,271 to 2,285 s each on 32 vCPUs (AMD EPYC, Intel Xeon).", "r²SCAN+rVV10 relaxation in VASP (40 atoms): 1,150 s on 32 vCPUs (AMD EPYC).", "PBEsol permittivity and Born charges by perturbation theory in VASP, 2 runs (40 atoms): 2,222 to 2,700 s each on 32 vCPUs (AMD EPYC, Intel Xeon).", "r²SCAN+rVV10 forces on displaced atoms in VASP, 5 runs (40 atoms): 808 to 1,259 s each on 32 vCPUs (AMD EPYC, Intel Xeon).", "r²SCAN+rVV10 relaxation under constant forces in VASP, 4 runs (40 atoms): 1,138 to 1,596 s each on 32 vCPUs (AMD EPYC).", "r²SCAN+rVV10 levels on a fine mesh in VASP (40 atoms): 714 s on 32 vCPUs (AMD EPYC).", "PBEsol relaxation under constant forces in VASP (40 atoms): 955 s on 32 vCPUs (AMD EPYC).", "PBEsol levels on a fine mesh in VASP, 2 runs (40 atoms): 603 to 612 s each on 32 vCPUs (AMD EPYC).", "LDA relaxation in VASP (40 atoms): 328 s on 32 vCPUs (AMD EPYC).", "LDA forces on displaced atoms in VASP (40 atoms): 1,786 s on 32 vCPUs (AMD EPYC).", "LDA permittivity and Born charges by perturbation theory in VASP (40 atoms): 1,520 s on 32 vCPUs (AMD EPYC).", "LDA relaxation under constant forces in VASP, 2 runs (40 atoms): 274 to 1,223 s each on 32 vCPUs (AMD EPYC).", "LDA levels on a fine mesh in VASP (40 atoms): 342 s on 32 vCPUs (Intel Xeon).", "HSE06 single point in VASP, 3 runs (20 to 40 atoms): 410 to 1,017 s each on 32 vCPUs (AMD EPYC).", "dielectric-dependent hybrid single point in VASP (40 atoms): 544 s on 32 vCPUs (Intel Xeon).", "PBEsol relaxation in VASP, 6 runs (20 atoms): 103 to 265 s each on 16 vCPUs (AMD EPYC, Intel Xeon).", "PBEsol forces on displaced atoms in VASP, 4 runs (20 atoms): 582 to 845 s each on 16 vCPUs (AMD EPYC).", "r²SCAN+rVV10 relaxation in VASP, 2 runs (20 atoms): 628 to 630 s each on 16 vCPUs (AMD EPYC).", "PBEsol permittivity and Born charges by perturbation theory in VASP, 2 runs (20 atoms): 872 to 1,120 s each on 16 vCPUs (AMD EPYC, Intel Xeon).", "r²SCAN+rVV10 forces on displaced atoms in VASP, 5 runs (20 atoms): 498 to 1,066 s each on 16 vCPUs (AMD EPYC, Intel Xeon).", "LDA relaxation in VASP, 2 runs (20 atoms): 141 to 174 s each on 16 vCPUs (AMD EPYC, Intel Xeon).", "LDA forces on displaced atoms in VASP, 3 runs (20 atoms): 151 to 623 s each on 16 vCPUs (AMD EPYC).", "PBEsol levels on a fine mesh in VASP, 2 runs (20 atoms): 107 to 291 s each on 16 vCPUs (AMD EPYC, Intel Xeon)."]}